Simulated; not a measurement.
{"formula": "Ca10(O2)(PO4)6", "space_group": "P-3", "property": "band gap", "method": {"name": "HSE06, without phonons or spin–orbit coupling, but for the values that name the coupling", "program": "dft", "known_error": "In our tests on crystals other than halides to which it gave 4 to 6 eV, HSE06 missed 14 measured band gaps by 0.4 eV on average, nearly always too narrow, and 28 edges of absorption by as much, either way."}, "structure": {"cell": {"a": 9.35, "c": 6.839}, "sites": [["Ca", "2d", "1/3", "2/3", 0.0133], ["Ca", "2d", "1/3", "2/3", 0.5172], ["Ca", "6g", -0.0078, 0.2396, 0.2414], ["P", "6g", 0.0283, 0.6316, 0.2538], ["O", "2c", 0, 0, 0.1105], ["O", "6g", 0.0704, 0.7596, 0.4173], ["O", "6g", 0.0982, 0.7286, 0.0622], ["O", "6g", 0.1177, 0.5323, 0.287], ["O", "6g", 0.1596, 0.4832, 0.7569]], "relaxed_in": "r²SCAN", "starting_structure": "a guess, made by putting other elements into another crystal's structure, and relaxing or resizing it with learned potentials"}, "values": {"band_gap_eV": 5.09, "gap_type": "indirect, but nearly direct", "valence_top_at": "Γ", "conduction_bottom_at": "A", "least_direct_gap_eV": 5.1, "least_direct_gap_at": "A", "band_gap_with_spin_orbit_eV": 5.08}, "ground_state": {"method": "r²SCAN", "program": "dft", "energy_above_hull_meV_per_atom": 0, "band_gap_eV": 3.62, "magnetic_order": "none"}, "notes_on_the_results": {"notes": ["The gap with spin–orbit coupling is HSE06's, less the 0.01 eV that the coupling takes from the gap in r²SCAN on this structure."]}, "run_times": {"this_property": ["HSE06 single point with band energies (42 atoms, 12 k-points, bands at 2 k-points): 35 s on 16 vCPUs (AMD EPYC).", "r²SCAN+SOC single point with band energies (42 atoms, 24 k-points, with a search for the band edges over many further k-points): 39 s on 16 vCPUs (AMD EPYC).", "Together these used 20 vCPU-minutes.", "Of these, the runs added for a study of the band edges with spin–orbit coupling (methods run: r²SCAN+SOC) used 10 vCPU-minutes.", "A calculation may also rest on runs that weren't added for it."]}}